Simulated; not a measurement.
{"reaction": "GeH4 + SiH2I2 → GeH3I + SiH3I", "what": "Exchange of ligands in the gas: H on Ge changes places with I on the Si of SiH2I2.", "about": "One reaction of two uncharged molecules in the gas. The first is a precursor for atomic layer or chemical vapour deposition, a fragment of one or the product of its earlier exchanges, and the other a co-reactant, etchant, by-product or radical that it may meet. Such reactions run where doses overlap, and are only analogues of those on a surface. The reaction was listed by rule, so the same pair may react faster in another way, and its molecules may never have been made. Each is taken as a monomer, though some, such as BH3 and many of Al's, dimerise. Formulas show which atoms are joined, and no multiple bonds.", "method": {"program": "PySCF 2.15.1, in Gaussian basis sets with density fitting. Elements beyond Kr have scalar-relativistic core potentials, and lighter ones no relativity.", "search": "The learned potential OrbMol-v2 searched each molecule's shapes, conformers and spins. It sought the path from random guesses with the bonds half made, and by drawing the free molecules together, and followed each saddle down on both sides. Isomers of one complex are taken to interconvert freely.", "structures": "The lowest few forms of each molecule and the lowest path's saddles were relaxed in ωB97X-D3(BJ), in def2-TZVP with def2-SVP on C and H. So were that path's intermediates, and the reactants' complex and the deepest one where the potential binds them by over 34 kJ/mol, in one whole spin. That functional also gave the harmonic vibrations (by finite differences), the dipoles, the Mayer bond orders and the Hirshfeld charges, whose free atoms are spherical, spin-restricted Hartree–Fock ones.", "energies": "Single points on those structures in def2-TZVPD, with no counterpoise correction. ωB97M-V is the main method, and each molecule has the spin that is lowest in it. Open shells are unrestricted, and so is a singlet saddle, pair's complex or molecule with a partly filled d shell, where ωB97X-D3(BJ) finds that lower. Those states were tested for stability only in that functional, from which the others start. The d⁰ molecules of Cr, Ru and Os were tested too, unless a doubt says otherwise, but are taken as open shells only where all four functionals prefer that by 8 kJ/mol or more, since exact exchange favours it. Other singlet molecules are restricted and untested. r²SCAN has no exact exchange, and usually puts barriers too low. Spin–orbit coupling is left out, but for the levels of free O, OH and halogen atoms, which are from separate first-order PBE0 runs in our DFT code.", "CCSD(T)": "On restricted Hartree–Fock orbitals with a frozen core, in def2-TZVPP, plus MP2's change on going to def2-QZVPP. It isn't extrapolated to a complete basis. Transition metals' outer s and p shells, and the d shells of Ga to Br and In to I, are correlated in these valence bases with no counterpoise correction, which overbinds their saddles and complexes (by up to 26 kJ/mol, or 39%, in a few tests in MP2).", "thermal_terms": "Ideal gases at 1 bar, of rigid rotors with unscaled harmonic vibrations, each in one conformer. The entropy of modes under about 100 cm⁻¹ is damped by Grimme's formula. All the methods share these terms.", "rates": "Transition-state theory from the free reactants over each saddle, with Eckart's tunnelling. That is in series with their meeting, as hard spheres 5 Å across, and with the products' parting, by detailed balance with such a meeting (or for a single product, with its falling apart at kT/h). They're forward rates, in the limit of high pressure, with any complex in a steady state. An error of 10 kJ/mol changes one eightfold at 300 °C. The shared entropies' error can be tenfold too, and isn't in the spread."}, "known_errors": ["Against measurements on small molecules, ωB97M-V missed three of our five marks. Its reaction enthalpies are off by 7 kJ/mol on average (8%) in 27 cases with no transition metal, which passed, and by 20 (24%) in 14 with one, which missed. Its 16 rates of abstraction are off threefold on average, which passed. Its 12 other rates are off twentyfold, and their changes between like cases by 106%, which missed. The worst are its only two of transition metals: Ti(NMe2)4 with NH3 is ten million times too slow, for no known reason, and Fe(CO)4 with H2, which changes spin, 20,000 times too fast. Its 20 activation energies are off by 7 kJ/mol (42%), which missed. In that order CCSD(T), which lacks that Ti case, is off by 6%, 16%, elevenfold, eightfold and 21%. Four more cases have no calculated rate. Nearly all the rates are of silanes and germanes, and none is of Mo, W, Ru, Rh or Ir, nor of an exchange between centres, a silylation, an addition to an oxo or a transfer of O.", "In 47 random cases with a rate, most of them small, a separate search from other random starts gave one over ten times higher in 1 (2%), by 300,000 times, and over ten times lower in 2.", "DFT refines only the potential's lowest saddle for a stage, unless that fails. "], "molecules": {"GeH4": {"spin": "singlet", "reacting_bonds": ["Ge–H 1.53 Å, order 0.96"], "charges_e": ["Ge +0.24"], "dipole_D": 0.0, "symmetry_number": 12}, "SiH2I2": {"spin": "singlet", "reacting_bonds": ["Si–I 2.41 Å, order 1.18"], "charges_e": ["Si +0.24"], "dipole_D": 0.84, "symmetry_number": 2}, "GeH3I": {"spin": "singlet", "reacting_bonds": ["Ge–I 2.49 Å, order 1.04"], "charges_e": ["Ge +0.27"], "dipole_D": 1.6, "symmetry_number": 3}, "SiH3I": {"spin": "singlet", "reacting_bonds": ["Si–H 1.48 Å, order 0.95"], "charges_e": ["Si +0.28"], "dipole_D": 1.18, "symmetry_number": 3}}, "reaction_enthalpy_at_298_K_kJ_mol": {"ωB97M-V": 0.6, "PW6B95-D3(BJ)": 1.3, "PBE0-D3(BJ)": 2.3, "r²SCAN-D4": 2.7, "CCSD(T)": 2.6, "range": "2.1 kJ/mol, of values near zero", "signs": "too near zero to tell"}, "of_which_zero_point_kJ_mol": 1.9, "reaction_entropy_at_298_K_J_mol_K": 11.8, "ωB97M-V_reaction_free_energy_at_1_bar_kJ_mol": {"100 °C": -4.1, "200 °C": -5.6, "300 °C": -7.1, "400 °C": -8.7}, "paths": [{"whole_spin": "singlet", "tries": 192, "path": "The lowest found. A lower one may exist.", "stages": [{"saddle_between": "the reactants' complex and the products' complex, by descents in DFT", "imaginary_mode_cm-1": "218i", "enthalpy_over_the_free_reactants_at_298_K_kJ_mol": {"ωB97M-V": 175.5, "PW6B95-D3(BJ)": 163.2, "PBE0-D3(BJ)": 158.9, "r²SCAN-D4": 164.2, "CCSD(T)": 182.3, "range": "23.4 kJ/mol, 14% of their mean size", "signs": "agree"}, "of_which_zero_point_kJ_mol": 4.5, "entropy_at_298_K_J_mol_K": -131.8, "parting": ["Ge–H 1.75 Å, order 0.36", "Si–I 2.83 Å, order 0.57"], "forming": ["Ge–I 3.00 Å, order 0.44", "Si–H 1.56 Å, order 0.56"], "other_bonds_between_the_two": ["Ge–Si 2.95 Å, order 0.21"], "charge_on_the_first_reactants_atoms_e": 0.23, "structure_Å": "Ge 0.00 0.00 0.00; H 0.72 0.88 1.01; H -1.47 0.47 -0.13; H -0.80 -1.42 0.62; H 0.58 -0.25 -1.38; I 2.04 -1.99 0.92; Si -0.54 -2.89 0.17; H 0.06 -3.08 -1.15; H -0.42 -3.82 1.30; I -2.96 -3.05 -0.39"}]}], "rates": {"°C": [100, 200, 300, 400], "log10_rate_constant_cm3_per_molecule_and_s": {"ωB97M-V": [-37.9, -32.6, -29.1, -26.6], "PW6B95-D3(BJ)": [-36.2, -31.2, -27.9, -25.6], "PBE0-D3(BJ)": [-35.6, -30.7, -27.6, -25.3], "r²SCAN-D4": [-36.3, -31.3, -28.0, -25.7], "CCSD(T)": [-38.9, -33.3, -29.7, -27.1], "range": [3.3, 2.6, 2.1, 1.8]}, "ωB97M-V_log10_chance_per_collision": [-28.4, -23.1, -19.6, -17.2], "ωB97M-V_limited_at_300_°C_by": "a saddle", "ωB97M-V_tunnelling_factor_at_the_highest_saddle": [1.0, 1.0, 1.0, 1.0]}, "run_times": ["search over shapes, conformers and spins, with the learned potential OrbMol-v2, 4 runs (5 atoms): 10 to 15 s each on 4 vCPUs (AMD EPYC, Intel Xeon).", "ωB97X-D3(BJ) relaxations and vibrations, and single points in four functionals, in PySCF, 4 runs (5 atoms): 24 to 118 s each on 4 vCPUs (AMD EPYC).", "search for a reaction's path, with the learned potential OrbMol-v2, 2 runs (10 atoms): 181 to 320 s each on 16 vCPUs (AMD EPYC).", "ωB97X-D3(BJ) saddle search and vibrations, and single points in four functionals, in PySCF (10 atoms): 1,026 s on 8 vCPUs (AMD EPYC).", "CCSD(T) in a triple-zeta basis, and MP2 in that and a quadruple-zeta one, in PySCF (10 atoms): 586 s on 16 vCPUs (AMD EPYC).", "CCSD(T) in a triple-zeta basis, and MP2 in that and a quadruple-zeta one, in PySCF, 3 runs (5 atoms): 39 to 60 s each on 4 vCPUs (AMD EPYC).", "CCSD(T) in a triple-zeta basis, and MP2 in that and a quadruple-zeta one, in PySCF (5 atoms): 122 s on 8 vCPUs (AMD EPYC)."]}